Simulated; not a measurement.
{"film": "amorphous InGaZnO₄", "defect": "one F in place of an O", "series": "F atoms in place of O in amorphous InGaZnO₄, from site to site", "method": "Plane-wave PAW DFT in our DFT code, at the one k-point (¼, ¼, ¼) and at the film's own fixed lattice. r²SCAN found the structures, with the middle of a smooth cutoff at 330 eV in the searches and then at 540 eV. HSE06, DD-PBE0 and HISS are single points at those structures, at 510 eV. DD-PBE0 has 1/ε∞ = 0.276 of exact exchange, by the film's calculated ε∞, and HISS is a double range-separated hybrid. An even number of electrons was relaxed without spin, and then tested for a lower magnetic state in r²SCAN, but not in the hybrids. \"HSE06, relaxed\" is no single point, but has each structure converged again in HSE06. At each charge DFT relaxed starting structures about the site. Where a first round of those gave a form of the wanted sort, with an even number of electrons, a learned potential proposed more. The lowest form of that sort was taken, which needn't be the lowest in the cell. Where hops were searched, it then settled, step by step, into any lower minimum that it reaches with its charge kept, either over less than 0.2 eV or, if that minimum is no hop away, by a way no higher than its lowest hop. The film wasn't annealed about it. At +1 it's the ion F⁻ at the chosen O's site, or within 2.5 Å of it. At −1, r²SCAN searched for a form that traps two further electrons on metals, of which one lies within 4.2 Å of that site or of the ion. Where there is none, or the level (+1/−1) lies over the conduction edge, it's a shallow donor as far as this search shows, and any such trap is at most metastable. Its starts had the ion at or beside its site, so that form and level are for an ion that has had no time to diffuse away. Parting into a neutral vacancy and a distant ion is often lower, and is estimated apart, where both were calculated. That adds the vacancy's formation energy to that of the added ion that is its cell's lowest in r²SCAN, with no interaction or barrier. Charge 0 wasn't searched, since all three traps of one electron that we tested gave it to the band in a larger cell. A hop moves the defect by over 1.5 Å, or changes which anions are bonded to each other. It keeps its charge all the way, and in r²SCAN has a barrier back of at least 0.15 eV. Ways on which the charge leaves for a band weren't aimed at, and don't count. A move of under 2.5 Å counts only if the ion both loses a metal and gains one. Changing places with an O was hardly searched. A hop may only cross the void that it's in, and leaving that can take several times as much, so the lowest doesn't show how mobile it is. Its hops were aimed at places between the film's atoms. Most leave its own site vacant, though an O may move in. Those by way of a second vacancy, which may be far lower, weren't searched. A hop's barrier is r²SCAN's highest saddle over the start, with no zero-point energy or correction for images. Where it has several, those within 0.1 eV of that one were tested too, and some lower ones, as where its prefactor is large. Its rate adds the waiting time over any of them that lengthens the wait by a quarter or more in some method. An untested one may still be the slowest. A rate is along that one way, and counts no time in any minimum but the start. A hop's end may fall further. A single hop may be undone, so these aren't the activation energies of diffusion. Climbing-image nudged elastic bands (NEBs) ran towards the likeliest neighbouring minima. A saddle was sought at each hump, and any that converged was relaxed down both sides, until saddles, or NEBs with no hump, joined the two ends, or a few rounds had run. The lowest hops found are given, with each sort of end in turn. Rates are from harmonic transition-state theory with quantum modes and no thermal expansion, times Skodje and Truhlar's tunnelling factor for a parabolic barrier. A prefactor is one saddle's rate divided by exp(−barrier/kT), so it includes the zero-point energy, which the barrier leaves out. Every method's rate has r²SCAN's prefactor, in which any other mode within 15 cm⁻¹ of zero counts as 15. The modes are the whole cell's, at the lower cutoff. Structures and charges are r²SCAN's. A way that was still unjoined after a few rounds of NEBs was dropped, unless those put it under every joined hop, in which case more were run. In, Ga and Zn count as bonded to O, F or N within 2.65, 2.35 and 2.5 Å, and to Cl within 0.35 more. Two anions are bonded within 2.1 Å, or 2.3 with Cl. A metal's count of O leaves out an added O₂. Its bond to O is broken or made if it passes that length by 0.15 Å on both sides.", "film's_making": "The film is modelled by 8 cubic, periodic and stoichiometric cells of 168 atoms, with no surface and no hydrogen of their own. A learned potential cooled each from a melt, at 10 K/ps from 1,900 to 700 K, at no pressure. r²SCAN relaxed the cells to zero pressure, though a cube keeps a shear stress of about 1 GPa, and aged them: it put a vacancy (neutral, and +2) or a proton at each O, or a hydride beside each metal atom, relaxed, undid that and relaxed again, and kept any form that was over 0.04 eV lower with no O–O or metal–metal bond. A wider search can still find lower ones. A sputtered or ALD film isn't made so, and its structure may differ.", "known_errors": "At 14 sites of seven such defects in two compositions, r²SCAN's search was repeated with about twice the starts and paths. Two, of F and Cl in an O's place, found lower starts and hadn't ended. Of the others' 14 lowest barriers, eight stayed within 0.05 eV, and six fell, by 3 to 23%, so a lower hop is often missed. Converged again in cells four times as large, in r²SCAN at the lower cutoff, 13 barriers moved by 0.06 eV (root mean square; 4% of their mean), and one of them by about 20%. Another, which moves 26 atoms, didn't converge there. At the same structures, 94 r²SCAN barriers, none of them O₂'s, differed in VASP by 0.05 eV (root mean square; 4% of their mean), and the oxide ion's by 9%. Against the RPA at the same structures, 131 barriers of F, Cl, N₂ and the oxide ion differed by 8% in r²SCAN, 4% in HSE06, 5% in DD-PBE0 and 14% in HISS (root mean squares, over their mean of 1.3 eV). These defects' prefactors weren't tested, and nor was the harmonic approximation.", "lab_check": "We know of no measured barrier or rate that is surely this defect's, so these values are unchecked.", "cell": {"atoms": "In24 Ga24 Zn24 O96", "side_Å": 12.92, "film's_density_g/cm³": 5.84}, "site": "cell 8, site 126 (Ga2Zn), an O that was chosen at random, apart from its cell's others", "charges": [{"charge": "+1", "start": {"it_is": "a fluoride ion", "its_anions": [{"atom": "F", "its_metals_(and_how_many_O_each_has)": "Ga at 1.90 Å (3 O), Ga at 1.96 Å (3 O)", "Bader_charge_e": -0.79}]}, "search": "36 relaxations at neighbouring places, 33 NEBs and 35 saddles, some of which may be the same", "hops": [{"hop": "F moves to another place", "its_move_Å": 5.19, "its_metals": {"kept": "none", "lost": "Ga2", "gained": "InZn3"}, "from_its_site_at_the_start_and_the_end_Å": [0.2, 5.2], "an_O_ends_within_1_Å_of_where_it_was": false, "saddles_on_the_way": 2, "film's_change": {"furthest_move": "F by 5.19 Å", "move_over_0.5_Å": "1 F, 6 O, 2 In, 3 Ga and 1 Zn", "bonds_broken": "4 In–O, 1 Ga–O and 3 Zn–O", "bonds_made": "2 In–O, 3 Ga–O and 2 Zn–O"}, "saddle": {"its_unstable_mode_moves_most": "F", "its_anions": [{"atom": "F", "its_metals_(and_how_many_O_each_has)": "In at 2.05 Å (4 O), Zn at 2.48 Å (4 O)", "Bader_charge_e": -0.8}], "atoms_within_3.5_Å_of_the_moving_F_xyz": "F 0.00 0.00 0.00; In 0.16 -1.86 0.84; Zn 0.14 2.03 -1.41; O -1.65 1.26 -1.49; Zn -1.42 -0.50 -2.17; O 0.55 2.65 0.37; O 0.22 -1.59 -2.23; Ga -2.21 1.62 0.22; O 2.15 -1.53 0.98; O -0.53 -0.97 2.61; Zn 1.92 -0.60 -2.21; O -1.84 1.58 2.05; O 1.38 1.26 -2.65; Zn 3.01 0.04 1.38; O -1.52 -2.97 0.44; In -0.06 0.88 3.30", "imaginary_wavenumber_cm⁻¹": 88}, "end": {"it_is": "a fluoride ion", "its_anions": [{"atom": "F", "its_metals_(and_how_many_O_each_has)": "Zn at 2.11 Å (4 O), Zn at 2.12 Å (4 O), Zn at 2.22 Å (4 O), In at 2.34 Å (5 O)", "Bader_charge_e": -0.8}]}, "end_over_the_start_eV": {"r²SCAN": 0.89, "HSE06": 0.78, "DD-PBE0": 0.75, "HISS": 0.63, "HSE06, relaxed": 0.77}, "barrier_eV": {"r²SCAN": 1.94, "HSE06": 1.69, "DD-PBE0": 1.64, "HISS": 1.48, "HSE06, relaxed": 1.68}, "barrier's_range_across_methods": {"eV": 0.46, "percent_of_their_mean": 28}, "zero-point_change_eV": 0.1, "rates": {"100 °C": {"prefactor_THz": 0.26, "log10_of_the_rate_per_second": {"r²SCAN": -14.8, "HSE06": -11.4, "DD-PBE0": -10.8, "HISS": -8.5, "HSE06, relaxed": -11.3}, "range_in_decades": 6.3}, "250 °C": {"prefactor_THz": 0.44, "log10_of_the_rate_per_second": {"r²SCAN": -7.1, "HSE06": -4.6, "DD-PBE0": -4.2, "HISS": -2.6, "HSE06, relaxed": -4.6}, "range_in_decades": 4.5}, "400 °C": {"prefactor_THz": 0.55, "log10_of_the_rate_per_second": {"r²SCAN": -2.8, "HSE06": -0.9, "DD-PBE0": -0.6, "HISS": 0.7, "HSE06, relaxed": -0.8}, "range_in_decades": 3.5}}, "notes": ["Much of the cell rearranges on the way, so its barrier and prefactor may depend strongly on the cell's size."]}], "barriers_of_the_other_hops_that_were_found,_in_r²SCAN_at_the_lower_cutoff_eV": [2.1, 2.31, 2.56, 2.83, 3.51, 3.61], "notes": ["While its hops were searched, it settled 0.27 eV under the first search's lowest form, in r²SCAN, and they start from there.", "r²SCAN's search also met a minimum 0.31 eV under the start, with the defect 3.0 Å away and 6 of the atoms moved by over 0.5 Å."]}], "note_on_the_runs": "A run of rough relaxations has up to four, with the time of all and the steps of the longest.", "run_times": ["rough r²SCAN relaxations of a search, in our DFT code, 10 runs (168 atoms): 264 to 2,580 s each on 4 vCPUs (AMD EPYC, Intel Xeon).", "rough r²SCAN bands, with their saddles and descents, in our DFT code, 33 runs (168 atoms): 229 to 15,108 s each on 4 vCPUs (AMD EPYC, Intel Xeon).", "r²SCAN saddle search and single point, in our DFT code (168 atoms): 644 s on 8 vCPUs (Intel Xeon).", "single points in HSE06, DD-PBE0, HISS, with the search for lower states, in our DFT code, 2 runs (168 atoms): 41 to 49 s each on one H100.", "HSE06 saddle search and single point, in our DFT code (168 atoms): 32 s on one H100.", "r²SCAN relaxation and single point, in our DFT code (168 atoms): 174 s on 8 vCPUs (AMD EPYC).", "HSE06 relaxation and single point, in our DFT code (168 atoms): 24 s on one H100.", "the whole cell's rough r²SCAN force constants, by finite differences, in our DFT code, 2 runs (168 atoms): 210 to 236 s each on one H100."]}